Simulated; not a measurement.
{"subject": "a clean grain boundary", "material": "Ge (diamond)", "boundary": "Σ3 (110)/(114)[1-10] asymmetric tilt boundary", "method": "Plane-wave PAW DFT in our DFT code, at 0 K, without vibrations or spin–orbit coupling. The cell is a periodic bicrystal of 192 atoms, with two equivalent boundaries about 16 Å apart. r²SCAN relaxed its atoms (to 0.01 eV/Å, from a shaken start in place of the program's test for saddles) and its third vector, with the other two held at r²SCAN's bulk lattice. The boundary's energy is the bicrystal's excess over the perfect crystal, on the same k-points in the plane. The work of separation is the energy to part one boundary into two faces in the same repeat, so it has no plastic work and no larger reconstruction. The faces are as the cut leaves them, and may keep part of the boundary. r²SCAN relaxed the faces on a coarser mesh, and their energy is on the bicrystal's. The values in HSE06 and PBEsol are single points on r²SCAN's structures, scaled evenly to each method's own bulk volume. The bicrystal's mesh has 4 k-points (2 in HSE06), a Gaussian smearing of 0.01 eV is extrapolated to none, and the smooth cutoff's middle is 450 eV in r²SCAN, 300 eV in HSE06 and 450 eV in PBEsol. The search for lower electronic states was on for these energies.", "search": "Potentials only proposed the structures. 4,317 trials, many with annealing, varied the grains' slide and the boundary's number of atoms, in repeats of up to 2 coincidence cells. Most ran on Tersoff's and Kumagai's potentials for silicon, scaled to this lattice, and the learned potential PET-MAD ranked the best. The first two searches, which were independent, ended on the same energy. r²SCAN relaxed 3 candidates, and this is the lowest that ended soundly, or the simplest within 0.003 J/m² plus 0.7% of it. The cut is the weakest that the potential found among 121 flat and wavy ones, with the two weakest compared in r²SCAN.", "lab_check": "Our energies of semiconductors' boundaries have no lab check, as we found no usable measurement in Si or Ge.", "our_tests": "These are of samples from all our crystals. Of 62 boundaries searched again, about three times as long and from other seeds, 4 fell by 3 to 5% in energy and no other by over 1%. In 30, grains 1.7 times as thick changed the energy by 1.3% on average (at most 6.5%), and the excess volume by 0.03 Å (10% of its mean). Relaxing 13 again, with no symmetry and the program's own tolerances and test for saddles, left 12 within 0.5%, while one grain of the other transformed. On six, VASP's r²SCAN was within 3% of our DFT code's in the work of separation, and in the energy within 4%, or 0.003 J/m² for a twin of 0.02.", "doubts": ["Its work of separation is an upper bound, as a larger repeat or a further search may find a weaker cut.", "Some of these results are doubtful; see the notes after them."], "geometry": {"disorientation_deg": 60.0, "lower_grain's_directions": {"x": "[1-10]", "y": "[00-1]"}, "r²SCAN_lattice_constants_A": [5.677, 5.677, 5.677], "in_series": ["the misorientation of the (111) twin, on other planes through [1-10], at 35.3° (the plane's inclination to (111))"]}, "boundary_energy_J_m2": {"r²SCAN": 0.405, "HSE06": 0.41, "PBEsol": 0.328}, "work_of_separation_J_m2": {"r²SCAN": 1.92, "HSE06": 1.86, "PBEsol": 1.74}, "agreement": "The methods agree on the sign of the boundary's energy, and span 20% of r²SCAN's value. The methods agree on the sign of the work of separation, and span 9% of r²SCAN's value.", "r²SCAN_plain_faces": {"about": "r²SCAN relaxed the perfect crystal's slab, 14 Å thick or more and in its smallest repeat, at the flat cut on this plane that the potential found weakest. Where the grains' planes differ, it's the mean of their two slabs. They weren't rebuilt, and here lie well above the faces that the boundary's own cut leaves. The work to those faces is the work of that cleaving less the boundary's energy.", "work_of_cleaving_the_perfect_crystal_J_m2": 2.56, "work_of_separation_to_those_faces_J_m2": 2.15}, "r²SCAN_form": {"about": "A bond joins atoms within 3.07 Å. An atom is disturbed if its nearest shells, of twelve or more atoms, lie, as a root mean square, over a tenth of the shortest bond from their places in either grain. A hole's radius is the distance from its middle to the nearest nucleus. Counts are for one boundary.", "excess_volume_A3_per_A2": 0.07, "repeat_in_coincidence_cells": 2, "repeat's_area_A2": 136.7, "the_boundary's_plane_is": "no mirror or glide plane", "disturbed_atoms_per_nm2": 29.3, "net_bonds_missing_per_nm2": -2.2, "bonds_cut_in_separation_per_nm2": 10.2, "shortest_distances_A": {"bicrystal": {"Ge–Ge": 2.4}, "bulk": {"Ge–Ge": 2.46}}, "roomiest_hole's_radius_A": {"bicrystal": 3.06, "bulk": 2.46}}, "r²SCAN_sites": {"about": "The 12 most disturbed of the boundary's unlike sites, and then the bulk's.", "columns": ["element", "height_over_the_boundary_A", "in_each_repeat", "bonds", "shortest_bond_A", "mean_bond_A", "voronoi_volume_A3", "bader_charge_e", "moment_muB"], "rows": [["Ge", 2.6, 2, 4, 2.48, 2.51, 25.5, 0.0, 0.0], ["Ge", 0.62, 1, 4, 2.48, 2.49, 24.3, 0.02, 0.0], ["Ge", 0.5, 1, 4, 2.45, 2.47, 22.9, -0.02, 0.0], ["Ge", -1.33, 1, 4, 2.4, 2.43, 22.6, -0.03, 0.01], ["Ge", -1.35, 1, 4, 2.41, 2.44, 22.7, -0.03, 0.01], ["Ge", -3.49, 1, 4, 2.45, 2.46, 23.2, 0.0, 0.0], ["Ge", -3.46, 1, 4, 2.46, 2.47, 23.3, 0.0, 0.0], ["Ge", 0.63, 2, 4, 2.43, 2.45, 22.8, 0.0, 0.01], ["Ge", 2.62, 1, 4, 2.45, 2.46, 23.0, 0.0, 0.0], ["Ge", -1.46, 2, 4, 2.45, 2.47, 23.3, 0.0, 0.0], ["Ge", 2.58, 1, 4, 2.43, 2.46, 22.8, -0.01, 0.0], ["Ge", -1.97, 1, 5, 2.4, 2.62, 22.8, 0.02, 0.06], ["Ge", "bulk", null, 4, 2.46, 2.46, 22.9, 0.0, 0.0]]}, "band_edges_eV": "None are given. The boundary has a row of atoms with five bonds, whose band may cross the Fermi level between the sampled k-points.", "r²SCAN_other_forms": [{"repeat_in_coincidence_cells": 2, "boundary_energy_J_m2": 0.42, "excess_volume_A3_per_A2": 0.2}, {"repeat_in_coincidence_cells": 2, "boundary_energy_J_m2": 0.43, "excess_volume_A3_per_A2": 0.09}], "r²SCAN_structure": {"about": "The relaxed bicrystal, in Cartesian Å. One boundary lies at z = 16.13, and the other at about 1.", "cell": [[8.028, 0.0, 0.0], [0.0, 17.03, 0.0], [0.003, 5.821, 32.255]], "atoms": ["Ge 5.02 1.93 0.41", "Ge 0.99 1.93 0.41", "Ge 7.03 14.69 0.41", "Ge 4.96 13.31 0.47", "Ge 1.06 13.31 0.47", "Ge 3.01 14.81 0.53", "Ge 5.02 4.28 1.03", "Ge 1.00 4.28 1.03", "Ge 7.02 8.60 1.15", "Ge 3.01 8.57 1.18", "Ge 3.01 4.62 2.36", "Ge 7.02 4.64 2.38", "Ge 7.02 16.14 2.46", "Ge 5.04 0.58 2.49", "Ge 0.98 0.58 2.49", "Ge 5.00 11.98 2.53", "Ge 3.01 16.23 2.54", "Ge 1.02 11.98 2.54", "Ge 7.02 10.60 2.62", "Ge 3.01 10.57 2.65", "Ge 7.03 6.98 2.97", "Ge 3.01 6.94 3.00", "Ge 5.01 7.74 4.47", "Ge 1.01 7.75 4.47", "Ge 3.01 3.40 4.49", "Ge 5.03 1.99 4.52", "Ge 0.99 1.99 4.52", "Ge 7.02 3.42 4.52", "Ge 7.02 14.82 4.53", "Ge 3.01 14.83 4.55", "Ge 5.02 13.42 4.55", "Ge 1.00 13.42 4.55", "Ge 7.02 9.40 4.76", "Ge 3.01 9.38 4.81", "Ge 3.01 4.93 6.46", "Ge 7.02 4.93 6.49", "Ge 5.02 6.36 6.49", "Ge 1.00 6.36 6.49", "Ge 5.02 17.64 6.54", "Ge 1.00 17.64 6.54", "Ge 7.02 16.24 6.55", "Ge 3.01 16.24 6.56", "Ge 1.00 12.16 6.68", "Ge 5.02 12.17 6.68", "Ge 7.02 10.77 6.76", "Ge 3.01 10.79 6.76", "Ge 3.01 3.48 8.46", "Ge 7.03 3.48 8.47", "Ge 1.01 7.80 8.50", "Ge 5.01 7.79 8.50", "Ge 5.02 2.08 8.50", "Ge 1.00 2.08 8.51", "Ge 7.02 14.95 8.65", "Ge 3.01 14.95 8.65", "Ge 3.01 9.24 8.66", "Ge 7.02 9.23 8.66", "Ge 1.00 13.55 8.69", "Ge 5.02 13.55 8.70", "Ge 5.01 6.24 10.39", "Ge 1.01 6.26 10.40", "Ge 3.01 4.86 10.48", "Ge 7.03 4.87 10.48", "Ge 5.02 17.82 10.59", "Ge 1.00 17.82 10.61", "Ge 7.03 16.42 10.62", "Ge 3.01 16.42 10.62", "Ge 7.02 10.67 10.67", "Ge 3.01 10.67 10.67", "Ge 1.00 12.10 10.67", "Ge 5.02 12.10 10.70", "Ge 5.02 7.65 12.35", "Ge 1.00 7.63 12.39", "Ge 7.02 3.61 12.60", "Ge 3.01 3.61 12.61", "Ge 5.02 19.23 12.61", "Ge 1.00 19.24 12.63", "Ge 7.04 15.04 12.64", "Ge 1.00 13.61 12.64", "Ge 3.00 15.04 12.64", "Ge 5.02 13.63 12.67", "Ge 7.02 9.28 12.69", "Ge 3.01 9.29 12.69", "Ge 5.02 10.09 14.16", "Ge 1.00 10.05 14.19", "Ge 5.02 6.46 14.50", "Ge 1.00 6.43 14.54", "Ge 7.01 5.05 14.62", "Ge 5.02 17.83 14.62", "Ge 3.02 5.05 14.63", "Ge 7.04 16.45 14.67", "Ge 2.99 16.45 14.67", "Ge 1.00 17.92 14.70", "Ge 1.01 12.39 14.78", "Ge 5.02 12.41 14.80", "Ge 5.02 8.46 15.98", "Ge 1.00 8.43 16.01", "Ge 7.03 12.75 16.12", "Ge 3.01 12.75 16.13", "Ge 5.02 19.25 16.63", "Ge 6.97 3.72 16.68", "Ge 3.06 3.72 16.69", "Ge 1.00 19.37 16.75", "Ge 7.03 15.10 16.75", "Ge 3.00 15.10 16.75", "Ge 7.01 8.82 17.34", "Ge 3.02 8.82 17.35", "Ge 3.01 11.20 18.03", "Ge 7.03 11.20 18.03", "Ge 5.02 15.52 18.08", "Ge 1.00 15.55 18.09", "Ge 5.02 17.88 18.70", "Ge 6.31 5.01 18.71", "Ge 3.72 5.00 18.73", "Ge 1.00 17.91 18.75", "Ge 6.97 7.34 19.30", "Ge 3.07 7.33 19.31", "Ge 1.01 11.68 19.36", "Ge 5.02 11.68 19.36", "Ge 5.02 14.05 20.04", "Ge 1.01 14.05 20.04", "Ge 7.01 18.33 20.06", "Ge 3.03 18.33 20.07", "Ge 1.00 7.77 20.61", "Ge 6.96 20.70 20.69", "Ge 5.02 7.90 20.70", "Ge 3.09 20.68 20.72", "Ge 1.00 10.18 21.31", "Ge 7.02 14.51 21.37", "Ge 5.02 10.26 21.37", "Ge 3.01 14.51 21.38", "Ge 1.00 4.14 21.96", "Ge 7.02 16.87 22.04", "Ge 3.02 16.88 22.05", "Ge 5.04 4.09 22.14", "Ge 7.04 10.69 22.68", "Ge 2.99 10.70 22.68", "Ge 1.01 6.48 22.70", "Ge 5.02 6.48 22.71", "Ge 7.04 13.06 23.36", "Ge 3.00 13.07 23.37", "Ge 1.00 17.34 23.37", "Ge 5.02 17.33 23.39", "Ge 0.98 19.72 23.98", "Ge 3.01 6.96 24.04", "Ge 7.03 6.94 24.04", "Ge 5.04 19.68 24.10", "Ge 5.02 13.53 24.70", "Ge 1.00 13.55 24.71", "Ge 7.03 9.30 24.71", "Ge 3.01 9.32 24.72", "Ge 2.99 20.20 25.31", "Ge 1.00 15.91 25.37", "Ge 5.02 15.89 25.38", "Ge 7.05 20.16 25.43", "Ge 3.01 5.52 26.02", "Ge 7.03 5.51 26.04", "Ge 5.03 9.78 26.05", "Ge 0.99 9.79 26.06", "Ge 3.01 16.38 26.70", "Ge 7.02 16.38 26.72", "Ge 5.04 12.15 26.73", "Ge 0.99 12.16 26.73", "Ge 2.99 18.77 27.28", "Ge 5.01 5.98 27.37", "Ge 1.01 5.98 27.37", "Ge 7.03 18.71 27.46", "Ge 5.02 8.34 28.04", "Ge 3.01 12.59 28.04", "Ge 1.01 8.35 28.04", "Ge 7.03 12.67 28.10", "Ge 4.94 19.20 28.70", "Ge 3.01 14.95 28.72", "Ge 1.07 19.19 28.72", "Ge 7.03 15.08 28.80", "Ge 5.00 21.55 29.35", "Ge 1.02 21.55 29.35", "Ge 7.02 8.80 29.38", "Ge 3.01 8.81 29.38", "Ge 3.01 11.17 30.05", "Ge 7.03 11.18 30.05", "Ge 4.96 15.52 30.11", "Ge 1.06 15.51 30.11", "Ge 7.03 21.98 30.66", "Ge 4.31 17.85 30.69", "Ge 1.72 17.84 30.70", "Ge 3.01 22.01 30.71", "Ge 7.03 7.30 31.33", "Ge 3.01 7.33 31.34", "Ge 1.00 11.65 31.38", "Ge 5.02 11.65 31.38", "Ge 5.01 14.04 32.07", "Ge 1.02 14.03 32.07"]}, "notes_on_the_results": {"doubts": ["The grains are distorted even in their middles (an atom's neighbours lie up to 0.15 Å from their places), so the two boundaries interact. ", "Its other forms may differ from it only in their grains' thickness.", "In HSE06 the bicrystal is spin-polarised."]}, "run_times": ["search for the boundary's low forms, on Tersoff's potential for silicon (in LAMMPS) and the learned potential PET-MAD, 2 runs: 1,021 to 1,383 s each on 16 vCPUs (AMD EPYC).", "search for the boundary's low forms, on Kumagai's potential for silicon (in LAMMPS) and the learned potential PET-MAD, 2 runs: 1,006 to 1,353 s each on 16 vCPUs (AMD EPYC).", "r²SCAN relaxation of the bulk, in our DFT code (2 atoms): 6 s on 16 vCPUs (AMD EPYC).", "r²SCAN relaxation of one form of the boundary, with single points of it and of the perfect crystal, in our DFT code, 3 runs (190 to 194 atoms): 637 to 722 s each on 16 vCPUs (Intel Xeon).", "r²SCAN single points of the bicrystal and the perfect crystal, in our DFT code (192 atoms): 1,706 s on 32 vCPUs (AMD EPYC).", "search for the weakest cut, on the learned potential PET-MAD (192 atoms): 258 s on 16 vCPUs (AMD EPYC).", "r²SCAN relaxation and single point of the cleaved cell, in our DFT code, 3 runs (42 to 192 atoms): 43 to 105 s each on one H100.", "HSE06 relaxation of the bulk, in our DFT code (2 atoms): 26 s on 16 vCPUs (AMD EPYC).", "HSE06 single points of the bicrystal and the perfect crystal, in our DFT code (192 atoms): 148 s on one H100.", "HSE06 single point of the cleaved cell, in our DFT code (192 atoms): 115 s on one H100.", "PBEsol relaxation of the bulk, in our DFT code (2 atoms): 5 s on 16 vCPUs (AMD EPYC).", "PBEsol single points of the bicrystal and the perfect crystal, in our DFT code (192 atoms): 57 s on one H100.", "PBEsol single point of the cleaved cell, in our DFT code (192 atoms): 101 s on one H100.", "r²SCAN single points of the bicrystal and the perfect crystal, in our DFT code, 2 runs (190 to 194 atoms): 25 to 30 s each on one H100.", "search for the perfect crystal's weakest flat cut, on the learned potential PET-MAD (14 atoms): 22 s on 8 vCPUs (AMD EPYC).", "r²SCAN relaxation and single point of the cleaved cell, in our DFT code (14 atoms): 179 s on 8 vCPUs (Intel Xeon)."]}